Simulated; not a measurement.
{"formula": "Cs2LiCmI6", "space_group": "Fm-3m", "property": "magnetic ordering temperature, exchange couplings and magnons", "method": {"name": "r²SCAN+rVV10 fit to collinear orders' energies, with a classical Monte Carlo", "program": "The DFT code and UppASD 6.0.2", "known_error": "Our tests had too few crystals with such spins to give its error."}, "notes": ["These values belong to the calculated collinear order, which may well not be the real one, and another order would have others.", "The couplings are from the energies of collinear orders, with the relaxed crystal held. 8 runs were made, in cells of up to 40 atoms. The k-meshes have 6 to 18 points.", "The Curie–Weiss temperature is much rougher than an ordering temperature, and can have the wrong sign where couplings compete.", "With the same couplings, quantum spins S would have mean-field and Curie–Weiss temperatures (S + 1)/S times as large as these classical ones.", "The remaining notes are on the crystal's structure and ground state.", "Nearly all the compounds of Cm from which the hull is built are copies of like elements' compounds, so a missing competing phase is likelier than usual.", "The gap of a halide in r²SCAN+rVV10 is typically 25 to 35% too narrow, by our tests.", "With spin–orbit coupling a gap in r²SCAN+rVV10 is usually too narrow, so it needn't be nearer the real one than the gap without.", "r²SCAN+rVV10 can choose the wrong magnetic order, or give one to a crystal that really has none."], "caution": "Some of these results are doubtful; see the notes after them.", "structure": {"cell": {"a": 11.948}, "sites": [["Cs", "8c", 0.25, 0.25, 0.25], ["Li", "4a", 0, 0, 0], ["Cm", "4b", 0.5, 0.5, 0.5], ["I", "24e", 0.2452, 0, 0]], "relaxed_in": "r²SCAN+rVV10", "starting_structure": "a guess, made by putting other elements into another crystal's structure, with its cell estimated from like compounds, by learned potentials and a fit to DFT's volumes"}, "values": {"curie_temperature_K": null}, "ground_state": {"method": "r²SCAN+rVV10", "program": "dft", "energy_above_hull_meV_per_atom": 3, "magnetic_order": "ferromagnetic", "kind_of_order_is_decided_in_this_method": false}, "notes_on_the_results": {"notes": ["Because of the f moments of Cm, none of the figures below is given as a value.", "They are fitted to E = −Σ J e·e over pairs of unit vectors, so a positive J favours parallel spins. There is 1 coupling, out to 8.4 Å, which takes in those of longer bonds. The fit misses the energies by 0.02 meV per spin, where those energies span 0.37 meV per spin. So large a misfit could hide weak couplings that matter, so the results are rough. The spins are Cm 7.0 μB, by the orders' net moments. Spin–orbit coupling is left out, and the functional describes the f moments of Cm badly, so what follows may be far from the truth. One of the orders lies 0.34 meV per spin below the calculated order.", "The chief couplings in meV, each with the first atom's number of such neighbours: Cm–Cm −0.05 (12 at 8.45 Å).", "All of one atom's couplings add up to: Cm −0.54 meV.", "Cooled in UppASD, the model ends in a spiral or canted state, 0.36 meV per spin below this order. In that state the Cm–Cm pairs at 8.45 Å that are parallel in this order have a mean cosine of −0.33.", "In a classical Monte Carlo (UppASD) the cooled state orders at 0.24 K, against 0.70 K in mean field. That state isn't the collinear order that was calculated. In one direction its order has next to no stiffness, since its layers or chains are hardly coupled or since couplings cancel, and a lone layer or chain of such spins never quite orders. So the Monte Carlo's figure is only an estimate: the temperature at which the order spreads across the finite sample that was simulated, or across one of its layers. Whether and where the real crystal orders would depend on its anisotropy and on quantum fluctuations, which are left out. The Curie–Weiss temperature is −2.1 K for these classical spins.", "The remaining notes are on the crystal's structure and ground state.", "The magnetic order is undecided, since the lowest states are too close to rank with confidence. The spins lie 8.4 Å or more apart and hardly couple, so they would be paramagnetic at all but the lowest temperatures."]}, "run_times": {"this_property": ["r²SCAN+rVV10 single point, 4 runs (20 atoms, spin-polarised): from 1.8 min (18 k-points) to 4.6 min (16 k-points) on 4 vCPUs (Intel Xeon), summing to 13 min.", "r²SCAN+rVV10 single point, 4 runs (40 atoms, spin-polarised): from 79 s (9 k-points) to 3.2 min (6 k-points) on 16 vCPUs (Intel Xeon), summing to 9.3 min.", "UppASD, classical Heisenberg Monte Carlo temperature scan with the model's ground state (1 spin and 6 couplings per cell, supercells of some thousands of spins): 26 s on 16 vCPUs (AMD EPYC).", "Together these used 3.5 vCPU-hours."]}}